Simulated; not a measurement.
{"material": "C2/c Nb₂O₅(100) on F-43m AlSb(110)", "family": "junctions of semiconductors and insulators", "design": {"substrate": "AlSb", "film": "Nb2O5", "fit": 1}, "method": "One abrupt interface between two stoichiometric slabs in vacuum, at 0 K, with the film strained to the substrate. Indices are on the axes of each space group's standard setting. Each crystal was relaxed beforehand in r²SCAN+rVV10 in VASP. The learned potential PET-MAD ranked its faces and endings, and with D3 chose the arrangement, and but for magnetic metals and some other magnets set the film's thinning and inner displacements and each slab's far face, which DFT holds as they are. r²SCAN+rVV10 in our DFT code (PAW, 480 eV, dipole correction) relaxed up to 6 Å on each side of the interface, and the same atoms of each slab alone, for up to three pairs of endings. The values are those of the pair with the highest work of separation less the cost of its two cuts, which is the potential's less what the bare slabs gain in DFT. Band edges are those of the unstrained bulk crystals in HSE06, plus any spin–orbit shift from r²SCAN in VASP, lined up by the atoms' potentials in each slab's middle, and followed to the interface along any field there.", "check_against_measurements": {"summary": "The valence offsets were compared with published measurements on 103 pairs, whatever face was measured, and the conduction offsets on 40, many of them derived from measured gaps. They were 0.91 and 0.93 eV off (root mean square). Half of the valence offsets were within 0.38 eV, but 19 missed by over 1 eV, and the worst by 3.9 eV. Sorted afterwards, those with a face that is said to be made neutral by a partly filled plane, or with a warning of a field, did no better than predicting no change, and those with a gap of over 6 eV were about 1.2 eV off. The work and the dipole are unchecked. About a fifth of the library was added after this comparison: most of its magnets, ordered alloys and semimetals, every crystal of over 24 atoms, and those with Pr, Nd or a noble gas.", "properties": {"valence offset": {"bar": "missed, with a mean error in a change of 0.92 eV, against a bar of 0.35 and 1.76 for predicting no change", "least_change_taken_as_resolved": "0.95 eV"}, "conduction offset": {"bar": "missed, with a mean error in a change of 0.70 eV, against a bar of 0.35 and 1.42 for predicting no change", "least_change_taken_as_resolved": "0.95 eV"}}}, "known_limit": "Our DFT code often warns that a k-mesh, which is shifted off Γ, lacks the crystal's symmetry. For 107 bulk crystals with that warning, the HSE06 gaps were within 0.1 eV of VASP's. Its effect on the slabs is untested.", "warnings": ["Nothing tests how far the two crystals would react in time, or whether this interface could be grown. Other faces, endings or oxygen contents can give very different values."], "caution": "Some of these results are doubtful; see the notes after them.", "substrate": {"formula": "AlSb", "space_group": "F-43m", "lattice_lengths_A": [6.165, 6.165, 6.165], "face": "(110)", "cells_in_the_ending": 1, "outer_planes_before_relaxing": "AlSb, AlSb at 2.2 Å", "on_the_relaxed_bare_face": "each element's outermost atom lies at a depth of 0.0 Å for Sb and 0.8 Å for Al", "hse06_gap_eV": 1.55, "r2scan_rvv10_gap_without_spin_orbit_coupling_eV": 1.45, "spin_orbit_coupling_included": true, "bare_ionisation_energy_eV": 5.07, "bare_electron_affinity_eV": 3.51}, "film": {"formula": "Nb2O5", "space_group": "C2/c", "lattice_lengths_A": [12.77, 4.868, 5.545], "face": "(100)", "cells_in_the_ending": 1, "outer_planes_before_relaxing": "O₂, Nb₂ at 0.8 Å, O₂ at 1.2 Å, O₂ at 2.5 Å", "on_the_relaxed_bare_face": "each element's outermost atom lies at a depth of 0.0 Å for O and 0.8 Å for Nb", "note": "The lattice lengths are the unstrained crystal's, and the bare levels the strained film's.", "hse06_gap_eV": 4.11, "r2scan_rvv10_gap_without_spin_orbit_coupling_eV": 3.09, "spin_orbit_coupling_included": true, "bare_ionisation_energy_eV": 8.68, "bare_electron_affinity_eV": 4.57}, "fit": "4 cells of Nb₂O₅(100) on 4 of AlSb(110), with [011] along [1-1-2], in 107.5 Å² and 256 atoms; the film is strained by +3.0% and −3.3% in the plane and +0.1% along its normal", "values": {"valence_offset_eV": -3.4, "conduction_offset_eV": -0.85, "work_of_separation_J_per_m2": 0.87, "shortest_distance_across_A": 1.79, "interface_dipole_eV": 0.21, "alignment": "staggered (type II), with the lower conduction edge in Nb₂O₅ and the higher valence edge in AlSb"}, "standard_errors": {}, "definitions": {"valence_offset_eV": "The film's valence edge less the substrate's.", "conduction_offset_eV": "The film's conduction edge less the substrate's.", "work_of_separation_J_per_m2": "The energy to part the interface into two relaxed slabs, with the film still strained.", "shortest_distance_across_A": "The shortest distance between an atom of the substrate and one of the film.", "interface_dipole_eV": "How far joining raises the film's levels against the substrate's, from where a common vacuum level puts them."}, "search": ["the learned potential PET-MAD, with D3's dispersion, relaxed 32 placings, and has a work of separation of 0.89 J/m² for this one", "AlSb ends, before relaxing and in one cell of its face, in AlSb, AlSb at 2.2 Å", "Nb₂O₅ ends, before relaxing and in one cell of its face, in O₂, Nb₂ at 0.8 Å, O₂ at 1.2 Å, O₂ at 2.5 Å"], "other_endings": [], "bonding": "shortest distance across 1.79 Å (O–Al, the film's atom first); contacts within 1.17 times their covalent radii and 0.7 Å of both atoms' shortest: O–Al 5.6 per nm² at 1.79–1.85 Å, Nb–Sb 3.7 per nm² at 2.94–3.30 Å", "structure": {"cell_A": [[4.359, 6.165, 0.0], [-13.078, 6.165, 0.0], [0.0, 0.0, 56.0]], "symbols": "Al Sb Al Sb Al Sb Al Sb Al Sb Al Sb Al Sb Al Sb Al Sb Al Sb Al Sb Al Sb Al Sb Al Sb Al Sb Al Sb Al Sb Al Sb Al Sb Al Sb Al Sb Al Sb Al Sb Al Sb Al Sb Al Sb Al Sb Al Sb Al Sb Al Sb Al Sb Al Sb Al Sb Al Sb Al Sb Al Sb Al Sb Al Sb Al Sb Al Sb Al Sb Al Sb Al Sb Al Sb O O Nb Nb O O O O O O Nb Nb O O O O Nb Nb O O O O O O Nb Nb O O O O Nb Nb O O O O O O Nb Nb O O O O Nb Nb O O O O O O Nb Nb O O O O Nb Nb O O O O O O Nb Nb O O O O Nb Nb O O O O O O Nb Nb O O O O Nb Nb O O O O O O Nb Nb O O O O Nb Nb O O O O O O Nb Nb O O O O Nb Nb O O O O O O Nb Nb O O O O Nb Nb O O O O O O Nb Nb O O O O Nb Nb O O O O O O Nb Nb O O O O Nb Nb O O O O O O Nb Nb O O", "substrate_atoms": 88, "positions_from_the_learned_potential_A": [[-8.73, 6.65, 8.08], [-6.54, 7.9, 7.27], [-6.54, 9.22, 9.6], [-8.72, 10.77, 9.73], [-8.72, 6.19, 11.89], [-6.54, 7.74, 11.85], [-6.54, 9.25, 14.05], [-8.72, 10.79, 14.05], [-8.72, 6.17, 16.23], [-6.54, 7.71, 16.23], [-6.54, 9.25, 18.41], [-8.72, 10.79, 18.41], [-8.72, 6.17, 20.59], [-6.54, 7.71, 20.59], [-6.54, 9.25, 22.77], [-8.72, 10.79, 22.77], [-8.7, 6.09, 25.03], [-6.59, 7.74, 24.9], [-6.39, 9.36, 27.02], [-8.72, 10.69, 27.27], [-8.4, 7.2, 29.95], [-6.16, 7.51, 28.83], [-4.37, 6.65, 8.08], [-2.18, 7.9, 7.27], [-2.18, 9.22, 9.6], [-8.72, 4.61, 9.73], [-4.36, 6.19, 11.89], [-2.18, 7.74, 11.85], [-2.18, 9.25, 14.05], [-8.72, 4.62, 14.05], [-4.36, 6.17, 16.23], [-2.18, 7.71, 16.23], [-6.54, 3.08, 18.41], [-8.72, 4.62, 18.41], [-4.36, 6.17, 20.59], [-2.18, 7.71, 20.59], [-6.54, 3.08, 22.77], [-8.72, 4.62, 22.77], [-4.45, 6.17, 24.94], [-2.24, 7.67, 24.92], [-2.42, 9.15, 27.14], [-8.71, 4.82, 27.36], [-4.34, 5.67, 29.23], [-2.3, 7.45, 29.18], [-0.01, 0.49, 8.08], [-10.9, 7.9, 7.27], [-10.9, 9.22, 9.6], [0.0, 4.61, 9.73], [-0.0, 0.02, 11.89], [-10.9, 7.74, 11.85], [2.18, 3.08, 14.05], [0.0, 4.62, 14.05], [-0.0, 0.0, 16.23], [-10.9, 7.71, 16.23], [2.18, 3.08, 18.41], [0.0, 4.62, 18.41], [4.36, 6.17, 20.59], [-10.9, 7.71, 20.59], [2.18, 3.08, 22.77], [0.0, 4.62, 22.77], [-8.7, 12.24, 25.03], [-10.89, 7.66, 24.96], [2.15, 3.07, 27.12], [0.08, 4.72, 27.16], [-0.33, 0.22, 29.21], [-10.9, 7.4, 29.13], [-0.01, 6.65, 8.08], [-2.18, 1.73, 7.27], [-2.18, 3.06, 9.6], [-4.36, 4.61, 9.73], [-0.0, 6.19, 11.89], [-2.18, 1.57, 11.85], [-2.18, 3.08, 14.05], [-4.36, 4.62, 14.05], [-0.0, 6.17, 16.23], [-2.18, 1.54, 16.23], [-2.18, 3.08, 18.41], [-4.36, 4.62, 18.41], [0.0, 6.17, 20.59], [-2.18, 1.54, 20.59], [-2.18, 3.08, 22.77], [-4.36, 4.62, 22.77], [0.01, 6.2, 24.95], [-2.11, 1.5, 24.85], [-2.12, 3.3, 26.76], [-4.49, 4.41, 26.95], [0.15, 6.52, 29.22], [-2.19, 1.97, 28.93], [-11.34, 7.93, 48.73], [-2.0, 5.31, 48.64], [-0.02, 2.08, 47.88], [-3.41, 3.91, 47.82], [-1.7, 3.0, 47.87], [0.97, 3.97, 47.73], [-3.43, 4.58, 46.06], [0.23, 1.61, 46.08], [-1.21, 3.46, 44.76], [1.66, 3.74, 44.75], [-2.86, 4.05, 44.32], [0.47, 2.46, 44.36], [0.59, 5.81, 43.51], [-1.21, 1.08, 43.52], [-2.79, 3.11, 42.45], [0.1, 3.21, 42.44], [0.65, 4.87, 41.62], [-1.59, 1.84, 41.6], [-1.01, 5.42, 41.21], [1.56, 6.74, 41.23], [-1.28, 2.69, 39.89], [1.26, 4.38, 39.9], [0.98, 1.64, 38.58], [-2.69, 4.95, 38.56], [-0.69, 2.2, 38.16], [-3.89, 3.68, 38.18], [-2.68, 2.42, 37.34], [-0.12, 3.85, 37.35], [-0.64, 1.24, 36.26], [-4.27, 4.47, 36.24], [-2.61, 1.45, 35.4], [-0.51, 4.56, 35.51], [1.18, 3.6, 35.01], [-1.68, 3.31, 34.99], [-0.23, 5.44, 33.72], [2.24, 7.07, 33.57], [-3.55, 2.65, 31.96], [-0.66, 2.9, 32.06], [0.06, 4.75, 32.07], [-2.02, 1.64, 31.82], [-1.7, 5.15, 31.31], [-11.22, 8.08, 31.11], [-4.8, 4.84, 48.73], [-8.54, 8.4, 48.64], [-6.56, 5.17, 47.88], [-9.95, 6.99, 47.82], [-8.24, 6.08, 47.87], [-5.57, 7.05, 47.73], [-9.97, 7.67, 46.06], [-6.31, 4.69, 46.08], [-7.75, 6.54, 44.76], [-4.88, 6.82, 44.75], [-9.4, 7.14, 44.32], [-6.07, 5.54, 44.36], [-5.95, 8.9, 43.51], [-7.75, 4.16, 43.52], [-9.33, 6.19, 42.45], [-6.44, 6.3, 42.44], [-5.89, 7.95, 41.62], [-8.13, 4.92, 41.6], [-7.55, 8.51, 41.21], [-4.97, 9.82, 41.23], [-7.82, 5.77, 39.89], [-5.27, 7.46, 39.9], [-5.56, 4.72, 38.58], [-9.23, 8.04, 38.56], [-7.22, 5.28, 38.16], [-10.43, 6.76, 38.18], [-9.22, 5.5, 37.34], [-6.66, 6.93, 37.35], [-7.15, 4.34, 36.25], [-10.83, 7.52, 36.27], [-9.18, 4.59, 35.53], [-7.04, 7.68, 35.39], [-5.36, 6.73, 35.0], [-8.23, 6.41, 35.02], [-6.91, 8.35, 33.51], [-8.49, 4.07, 33.75], [-10.14, 5.93, 32.27], [-7.7, 6.38, 31.44], [-6.29, 8.06, 31.76], [-8.61, 4.71, 32.05], [-8.45, 8.74, 30.91], [-4.51, 4.91, 30.86], [0.64, 6.39, 48.73], [-7.45, 3.77, 48.64], [-1.11, 6.71, 47.88], [-4.5, 8.53, 47.82], [-2.79, 7.62, 47.87], [-4.48, 2.43, 47.73], [-4.52, 9.21, 46.06], [-0.86, 6.23, 46.08], [-2.3, 8.09, 44.76], [-3.79, 2.2, 44.75], [-3.95, 8.68, 44.32], [-0.62, 7.08, 44.36], [-4.86, 4.27, 43.51], [-2.3, 5.7, 43.52], [-3.88, 7.73, 42.45], [-0.99, 7.84, 42.44], [-4.8, 3.33, 41.62], [-2.68, 6.46, 41.6], [-6.46, 3.88, 41.21], [-3.88, 5.2, 41.23], [-2.37, 7.31, 39.89], [-4.18, 2.83, 39.9], [-0.11, 6.26, 38.58], [-3.78, 9.58, 38.56], [-1.78, 6.82, 38.16], [-4.98, 8.3, 38.18], [-3.77, 7.04, 37.34], [-1.21, 8.48, 37.35], [-1.71, 5.87, 36.24], [-5.38, 9.09, 36.23], [-3.71, 6.12, 35.46], [-5.92, 3.07, 35.48], [-4.25, 2.08, 34.98], [-2.75, 7.99, 35.03], [-5.57, 4.07, 33.69], [-3.15, 5.65, 33.68], [-4.69, 7.27, 32.06], [-1.69, 7.82, 32.38], [-5.32, 3.53, 31.98], [-2.84, 6.47, 32.0], [-7.08, 3.83, 31.28], [0.7, 6.16, 30.91], [-5.89, 9.47, 48.73], [-0.91, 0.69, 48.64], [-7.65, 9.79, 47.88], [2.04, 5.45, 47.82], [-9.33, 10.71, 47.87], [-11.02, 5.51, 47.73], [2.02, 6.13, 46.06], [-7.4, 9.32, 46.08], [-8.84, 11.17, 44.76], [-10.33, 5.28, 44.75], [2.59, 5.59, 44.32], [-7.16, 10.17, 44.36], [-11.4, 7.35, 43.51], [-8.84, 8.79, 43.52], [2.66, 4.65, 42.45], [-7.53, 10.92, 42.44], [-11.34, 6.41, 41.62], [-9.22, 9.55, 41.6], [0.08, 0.8, 41.21], [-10.42, 8.28, 41.23], [-8.91, 10.4, 39.89], [-10.72, 5.92, 39.9], [-6.65, 9.34, 38.58], [2.76, 6.5, 38.56], [-8.31, 9.9, 38.16], [1.56, 5.22, 38.18], [2.77, 3.96, 37.34], [-7.75, 11.56, 37.35], [-8.24, 8.97, 36.24], [1.18, 6.0, 36.23], [-10.27, 9.16, 35.53], [-12.52, 6.09, 35.51], [-10.83, 5.14, 34.99], [-9.38, 11.05, 35.02], [-12.28, 7.19, 33.84], [-9.67, 8.58, 33.77], [1.96, 4.3, 32.12], [-8.2, 10.88, 32.51], [-11.86, 6.6, 32.18], [-9.47, 9.6, 32.24], [-0.48, 0.32, 31.02], [-5.56, 9.74, 31.26]], "relaxed_positions_A": [[-8.73, 6.65, 8.08], [-6.54, 7.9, 7.27], [-6.54, 9.22, 9.6], [-8.72, 10.77, 9.73], [-8.72, 6.19, 11.89], [-6.54, 7.74, 11.85], [-6.54, 9.25, 14.05], [-8.72, 10.79, 14.05], [-8.72, 6.17, 16.23], [-6.54, 7.71, 16.23], [-6.54, 9.25, 18.41], [-8.72, 10.79, 18.41], [-8.72, 6.17, 20.59], [-6.54, 7.71, 20.59], [-6.54, 9.25, 22.77], [-8.72, 10.79, 22.77], [-8.75, 6.18, 24.89], [-6.57, 7.72, 24.93], [-6.55, 9.11, 27.21], [-8.76, 10.61, 27.25], [-8.95, 7.55, 30.64], [-6.59, 7.2, 29.05], [-4.37, 6.65, 8.08], [-2.18, 7.9, 7.27], [-2.18, 9.22, 9.6], [-8.72, 4.61, 9.73], [-4.36, 6.19, 11.89], [-2.18, 7.74, 11.85], [-2.18, 9.25, 14.05], [-8.72, 4.62, 14.05], [-4.36, 6.17, 16.23], [-2.18, 7.71, 16.23], [-6.54, 3.08, 18.41], [-8.72, 4.62, 18.41], [-4.36, 6.17, 20.59], [-2.18, 7.71, 20.59], [-6.54, 3.08, 22.77], [-8.72, 4.62, 22.77], [-4.39, 6.2, 24.94], [-2.21, 7.75, 25.01], [-2.26, 9.32, 27.24], [-8.92, 4.73, 27.12], [-4.32, 5.91, 29.41], [-2.09, 7.76, 29.37], [-0.01, 0.49, 8.08], [-10.9, 7.9, 7.27], [-10.9, 9.22, 9.6], [0.0, 4.61, 9.73], [-0.0, 0.02, 11.89], [-10.9, 7.74, 11.85], [2.18, 3.08, 14.05], [0.0, 4.62, 14.05], [0.0, 0.0, 16.23], [-10.9, 7.71, 16.23], [2.18, 3.08, 18.41], [0.0, 4.62, 18.41], [4.36, 6.17, 20.59], [-10.9, 7.71, 20.59], [2.18, 3.08, 22.77], [0.0, 4.62, 22.77], [-8.75, 12.2, 25.03], [-10.97, 7.63, 24.84], [2.21, 2.87, 27.05], [0.14, 4.62, 27.25], [0.02, 0.2, 29.16], [-10.43, 6.81, 28.61], [-0.01, 6.65, 8.08], [-2.18, 1.73, 7.27], [-2.18, 3.06, 9.6], [-4.36, 4.61, 9.73], [-0.0, 6.19, 11.89], [-2.18, 1.57, 11.85], [-2.18, 3.08, 14.05], [-4.36, 4.62, 14.05], [0.0, 6.17, 16.23], [-2.18, 1.54, 16.23], [-2.18, 3.08, 18.41], [-4.36, 4.62, 18.41], [0.0, 6.17, 20.59], [-2.18, 1.54, 20.59], [-2.18, 3.08, 22.77], [-4.36, 4.62, 22.77], [0.02, 6.17, 25.02], [-2.14, 1.51, 24.9], [-2.11, 3.28, 26.86], [-4.37, 4.62, 27.09], [0.22, 6.45, 29.28], [-2.04, 1.78, 28.94], [-11.3, 7.92, 48.86], [-1.96, 5.3, 48.77], [0.02, 2.07, 48.01], [-3.36, 3.9, 47.95], [-1.65, 2.99, 47.99], [1.01, 3.96, 47.86], [-3.38, 4.58, 46.18], [0.28, 1.6, 46.21], [-1.17, 3.45, 44.89], [1.7, 3.73, 44.87], [-2.82, 4.05, 44.45], [0.52, 2.45, 44.49], [0.64, 5.8, 43.63], [-1.16, 1.07, 43.64], [-2.75, 3.1, 42.57], [0.14, 3.21, 42.57], [0.7, 4.86, 41.75], [-1.54, 1.83, 41.73], [-0.97, 5.41, 41.33], [1.61, 6.73, 41.35], [-1.24, 2.68, 40.02], [1.31, 4.37, 40.02], [1.02, 1.63, 38.7], [-2.64, 4.95, 38.68], [-0.64, 2.19, 38.29], [-3.85, 3.67, 38.31], [-2.64, 2.41, 37.46], [-0.08, 3.84, 37.47], [-0.57, 1.23, 36.41], [-4.24, 4.45, 36.37], [-2.5, 1.41, 35.48], [-0.45, 4.58, 35.59], [1.24, 3.61, 35.14], [-1.59, 3.27, 35.12], [-0.24, 5.44, 33.83], [2.3, 7.04, 33.65], [-3.46, 2.64, 32.0], [-0.52, 2.87, 32.05], [0.09, 4.74, 32.16], [-1.96, 1.61, 31.87], [-1.65, 5.17, 31.37], [-10.51, 8.06, 31.5], [-4.76, 4.84, 48.86], [-8.5, 8.39, 48.77], [-6.52, 5.16, 48.01], [-9.9, 6.98, 47.95], [-8.19, 6.07, 47.99], [-5.53, 7.04, 47.86], [-9.92, 7.66, 46.18], [-6.26, 4.68, 46.21], [-7.7, 6.54, 44.89], [-4.84, 6.81, 44.87], [-9.35, 7.13, 44.45], [-6.02, 5.53, 44.49], [-5.9, 8.89, 43.63], [-7.7, 4.15, 43.64], [-9.29, 6.18, 42.57], [-6.4, 6.29, 42.57], [-5.84, 7.94, 41.75], [-8.08, 4.92, 41.73], [-7.51, 8.5, 41.33], [-4.93, 9.81, 41.35], [-7.78, 5.76, 40.02], [-5.23, 7.45, 40.02], [-5.51, 4.71, 38.7], [-9.18, 8.03, 38.68], [-7.18, 5.27, 38.29], [-10.39, 6.76, 38.31], [-9.18, 5.5, 37.46], [-6.62, 6.93, 37.47], [-7.09, 4.31, 36.37], [-10.79, 7.5, 36.43], [-9.07, 4.56, 35.63], [-6.98, 7.73, 35.45], [-5.31, 6.71, 35.12], [-8.16, 6.4, 35.14], [-6.82, 8.47, 33.66], [-8.45, 4.05, 33.85], [-10.34, 5.6, 32.26], [-7.99, 6.61, 31.84], [-6.24, 8.14, 31.83], [-8.55, 4.75, 32.14], [-8.19, 9.11, 31.13], [-4.34, 4.91, 30.9], [0.69, 6.38, 48.86], [-7.41, 3.76, 48.77], [-1.07, 6.7, 48.01], [-4.45, 8.52, 47.95], [-2.74, 7.62, 47.99], [-4.44, 2.42, 47.86], [-4.47, 9.2, 46.18], [-0.81, 6.22, 46.21], [-2.26, 8.08, 44.89], [-3.75, 2.19, 44.87], [-3.91, 8.67, 44.45], [-0.57, 7.08, 44.49], [-4.81, 4.26, 43.63], [-2.25, 5.7, 43.64], [-3.84, 7.72, 42.57], [-0.95, 7.83, 42.57], [-4.75, 3.32, 41.75], [-2.63, 6.46, 41.73], [-6.42, 3.87, 41.33], [-3.84, 5.19, 41.35], [-2.33, 7.31, 40.02], [-4.14, 2.83, 40.02], [-0.07, 6.25, 38.7], [-3.73, 9.57, 38.68], [-1.73, 6.81, 38.29], [-4.94, 8.3, 38.31], [-3.73, 7.04, 37.46], [-1.17, 8.47, 37.47], [-1.67, 5.84, 36.4], [-5.32, 9.07, 36.36], [-3.66, 6.11, 35.6], [-5.84, 3.06, 35.49], [-4.17, 2.05, 35.14], [-2.68, 7.93, 35.15], [-5.55, 3.83, 33.7], [-3.11, 5.51, 33.86], [-4.76, 7.12, 32.17], [-1.89, 7.79, 32.43], [-5.29, 3.41, 31.88], [-2.92, 6.31, 32.18], [-6.97, 4.21, 31.33], [0.77, 6.12, 30.97], [-5.85, 9.46, 48.86], [-0.87, 0.68, 48.77], [-7.61, 9.78, 48.01], [2.09, 5.44, 47.95], [-9.28, 10.7, 47.99], [-10.98, 5.5, 47.86], [2.07, 6.12, 46.18], [-7.35, 9.31, 46.21], [-8.79, 11.16, 44.89], [-10.28, 5.27, 44.87], [2.63, 5.59, 44.45], [-7.11, 10.16, 44.49], [-11.35, 7.35, 43.63], [-8.79, 8.78, 43.64], [2.7, 4.64, 42.57], [-7.49, 10.91, 42.57], [-11.29, 6.4, 41.75], [-9.17, 9.54, 41.73], [0.12, 0.79, 41.33], [-10.38, 8.27, 41.35], [-8.87, 10.39, 40.02], [-10.68, 5.91, 40.02], [-6.6, 9.34, 38.7], [2.8, 6.49, 38.68], [-8.27, 9.9, 38.29], [1.6, 5.21, 38.31], [2.81, 3.95, 37.46], [-7.71, 11.55, 37.47], [-8.18, 8.95, 36.4], [1.24, 5.98, 36.38], [-10.22, 9.16, 35.69], [-12.43, 6.11, 35.58], [-10.74, 5.15, 35.15], [-9.34, 11.06, 35.25], [-12.14, 7.27, 34.0], [-9.5, 8.65, 34.0], [1.98, 4.32, 32.28], [-8.37, 11.18, 32.88], [-11.75, 6.76, 32.26], [-9.4, 9.76, 32.49], [-0.13, 0.41, 30.95], [-5.29, 9.6, 31.2]], "largest_force_eV_per_A": 0.082}, "notes_on_the_results": {"warnings": ["The joined cell has next to no gap in r²SCAN, so the offsets depend on how the states there are filled.", "The joined cell has rearranged, moving an atom of Al in AlSb by 1.9 Å and an atom of O in Nb₂O₅ by 1.3 Å, and another search could end elsewhere."]}, "run_times": ["structure search with the learned potential PET-MAD and D3 (256 atoms): 658 s on 16 vCPUs (AMD EPYC).", "r²SCAN+rVV10 potentials and edges of a bulk crystal in our DFT code, 2 runs (2 to 14 atoms): 8 s each on 16 vCPUs (AMD EPYC, Intel Xeon).", "HSE06 band edges of a bulk crystal in our DFT code, 2 runs (2 to 14 atoms): 15 to 19 s each on 16 vCPUs (AMD EPYC, Intel Xeon).", "r²SCAN+rVV10 relaxation of a slab in our DFT code, 3 runs (88 to 256 atoms): 31 to 1,900 s each on 16 vCPUs (AMD EPYC).", "r²SCAN+rVV10 single point of a slab in our DFT code, 3 runs (88 to 256 atoms): 110 to 571 s each on 16 vCPUs (AMD EPYC, Intel Xeon)."]}